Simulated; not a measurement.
{"formula": "In6Te7", "space_group": "P2_1/m", "property": "orbital make-up of the electronic states", "method": {"name": "r²SCAN+rVV10, with Löwdin's projections of the states", "program": "our DFT code", "known_error": "In our tests on 61 crystals, our DFT code and VASP agreed within 0.05 eV on a centre and 1 point on a share nine times in ten, but another choice of orbitals often changes a share by 10 to 60% of itself, and typically moves a centre by 0.1 eV, or by 0.3 for an early metal's d and 0.7 for a metal's p."}, "notes": ["Our DFT code projects the states on free atoms' orbitals, made orthogonal by Löwdin's method, and our own script averages over energy, so counts and shares are approximate.", "A shell's centre is the mean energy of the middle 80% of its filled states, over all its element's atoms, and its marks are the means around their 10% and 90% points. Its count includes its share of the bonds, so a formally empty shell has one too.", "Energies are from the Fermi level, and states are counted down to −17 eV. A shell may have gaps between its marks, so its centre is a mean and needn't be a level. Weight in a distant band can pull a mark far out, and the centre too.", "Densities of states are of both spins, and are converged to about 5%, except beside narrow peaks and in dips. Those at the Fermi level are averaged over about 0.1 eV, so beside a steep edge they take in its tail.", "The rest of the states lies in shells that aren't named, such as most elements' outer s, or in no orbital, as between the atoms.", "These states are calculated without spin–orbit coupling, which would split In 5p and Te 5p."], "caution": "The crystal's structure or ground state is in some doubt; see the notes after the results.", "structure": {"cell": {"a": 10.009, "b": 4.381, "c": 18.749, "beta": 99.32}, "sites": [["In", "2e", 0.0327, 0.25, 0.2311], ["In", "2e", 0.1705, 0.25, 0.0354], ["In", "2e", 0.4356, 0.25, 0.3733], ["In", "2e", 0.487, 0.25, 0.8954], ["In", "2e", 0.6783, 0.25, 0.3152], ["In", "2e", 0.8498, 0.25, 0.5467], ["Te", "2e", 0.257, 0.25, 0.7729], ["Te", "2e", 0.3399, 0.25, 0.5088], ["Te", "2e", 0.3736, 0.25, 0.1637], ["Te", "2e", 0.6712, 0.25, 0.0333], ["Te", "2e", 0.7431, 0.25, 0.684], ["Te", "2e", 0.946, 0.25, 0.4045], ["Te", "2e", 0.9773, 0.25, 0.9032]], "relaxed_in": "r²SCAN+rVV10", "starting_structure": "a guess, made by putting other elements into another crystal's structure, and relaxing or resizing it with learned potentials"}, "values": {"filled_shells": {"In 5s": {"electrons_per_atom": 1.3, "centre_eV": -5.21, "lower_mark_eV": -9.1, "upper_mark_eV": -1.7}, "In 5p": {"electrons_per_atom": 1.7, "centre_eV": null, "lower_mark_eV": null, "upper_mark_eV": -1.4}, "Te 5s": {"electrons_per_atom": 1.7, "centre_eV": -11.05, "lower_mark_eV": -12.0, "upper_mark_eV": -7.2}, "Te 5p": {"electrons_per_atom": 4.3, "centre_eV": -2.54, "lower_mark_eV": -5.5, "upper_mark_eV": -0.8}}, "states_at_the_fermi_level_per_eV_per_atom": 0.039, "mean_states_per_eV_per_atom_in_ranges_from_the_fermi_level": {"−1.5 to 0 eV": 0.55, "−0.3 to 0 eV": 0.1, "0 to 0.3 eV": 0.076, "0 to 1.5 eV": 0.27}, "shares_at_the_fermi_level_percent": {"Te 5p": 56, "In 5s": 28, "In 5p": 11, "Te 5s": 2, "the rest": 3}, "states_at_the_fermi_level_per_eV_per_atom_of_its_element": {"In 5s": 0.023, "In 5p": 0.009, "Te 5s": 0.002, "Te 5p": 0.04}}, "ground_state": {"method": "r²SCAN+rVV10", "program": "our DFT code", "energy_above_hull_meV_per_atom": 55, "magnetic_order": "none"}, "notes_on_the_results": {"notes": ["Part of In 5p lies far down, among the s bands, which pull its lower mark down to −11.4 eV, and can pull its centre too, which comes out at −4.59 eV, so neither is given as a value.", "Within 1.5 eV of the Fermi level the density of states, per eV and atom and averaged over about 0.1 eV, is highest (0.83) at −0.85 eV. Within 1.5 eV of the Fermi level it is lowest (0.039) at the Fermi level.", "The remaining notes are on the crystal's structure and ground state.", "The ground state's bands, in r²SCAN+rVV10, touch or overlap only slightly, and that functional can close a real gap."]}, "run_times": {"this_property": ["Our DFT code, r²SCAN+rVV10 single point with density of states (26 atoms, 63 k-points, 420-point k-mesh for the density of states): 3.4 min on 16 vCPUs (AMD EPYC)."]}}